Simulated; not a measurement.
{"series": "added HX (4.5 per nm², or 1 for each (1×1) cell of the unreconstructed face), on bare β-Si₃N₄(10-10)", "what_changes": "the halogen X", "about": "These values are gathered from the members' own records, and the series may have further members that aren't given here. A pair of members is compared in the methods that have both. The methods disagree on it if two put it in opposite orders, each by more than any stated margin, and it's otherwise too close to tell if one is within that margin. Signs are counted likewise. A percentage is null where the mean size is within the margin. Agreement between methods doesn't show that they're right.", "quantities": [{"quantity": "the mean energy of HX(g) → HX(surface, split or whole), in eV", "methods_and_checks": ["r²SCAN+rVV10, on the lowest structures that a search on learned potentials and DFT's relaxations found. A mean or a change counts from the starting surface. RPBE, rev-vdW-DF2 and HSE06 are single points on the r²SCAN+rVV10 structures and lattice, and of those only rev-vdW-DF2 has dispersion. The cell keeps the untreated lattice, so a modified layer can be strained. Energies have no zero-point, thermal or spin–orbit terms, and none is a barrier. These values haven't been checked against measurements."], "members": [{"member": "F", "note": "Back bonds broken in the cell: 3. Added atoms that lie beneath a neighbour, other than H on N, O or a halogen: 0. Still whole: 0 of the 6 HF.", "r²SCAN+rVV10": -4.7, "RPBE": -4.05, "rev-vdW-DF2": -4.36, "HSE06": -4.53}, {"member": "Cl", "note": "Back bonds broken in the cell: 3. Added atoms that lie beneath a neighbour, other than H on N, O or a halogen: 0. Still whole: 0 of the 6 HCl.", "r²SCAN+rVV10": -3.85, "RPBE": -3.17, "rev-vdW-DF2": -3.6, "HSE06": -3.68}, {"member": "Br", "note": "Back bonds broken in the cell: 3. Added atoms that lie beneath a neighbour, other than H on N, O or a halogen: 0. Still whole: 0 of the 6 HBr.", "r²SCAN+rVV10": -3.67, "RPBE": -2.97, "rev-vdW-DF2": -3.43, "HSE06": -3.47}], "agreement": {"margin": 0.03, "all methods": {"on_each_member's_sign": {"agree": 3, "disagree": 0}, "on_each_pair's_order": {"agree": 3, "disagree": 0}}, "RPBE against r²SCAN+rVV10": {"on_each_member's_sign": {"agree": 3, "disagree": 0}, "on_each_pair's_order": {"agree": 3, "disagree": 0}, "mean_difference": 0.677, "mean_absolute_difference_as_percent_of_the_mean_size": 16.6, "mean_absolute_difference_in_changes_between_members_as_percent_of_their_mean_size": 4.9}, "rev-vdW-DF2 against r²SCAN+rVV10": {"on_each_member's_sign": {"agree": 3, "disagree": 0}, "on_each_pair's_order": {"agree": 3, "disagree": 0}, "mean_difference": 0.277, "mean_absolute_difference_as_percent_of_the_mean_size": 6.8, "mean_absolute_difference_in_changes_between_members_as_percent_of_their_mean_size": 9.7}, "HSE06 against r²SCAN+rVV10": {"on_each_member's_sign": {"agree": 3, "disagree": 0}, "on_each_pair's_order": {"agree": 3, "disagree": 0}, "mean_difference": 0.18, "mean_absolute_difference_as_percent_of_the_mean_size": 4.4, "mean_absolute_difference_in_changes_between_members_as_percent_of_their_mean_size": 2.9}}}, {"quantity": "the rise of the vacuum level over the slab's inside, in eV", "methods_and_checks": ["r²SCAN+rVV10, on the lowest structures that a search on learned potentials and DFT's relaxations found. A mean or a change counts from the starting surface. RPBE, rev-vdW-DF2 and HSE06 are single points on the r²SCAN+rVV10 structures and lattice, and of those only rev-vdW-DF2 has dispersion. The cell keeps the untreated lattice, so a modified layer can be strained. Energies have no zero-point, thermal or spin–orbit terms, and none is a barrier. These values haven't been checked against measurements. A rebuilt layer's shift of levels depends on the structure that its search ended in, which all the methods share. In 76 such layers a second search moved it by a mean 22% (0.24 eV) in r²SCAN+rVV10, and by up to 2 eV, with a change of sign. It moved 78 plain overlayers' shifts by a mean 4%, and seven of those by 0.05 to 0.5 eV."], "members": [{"member": "F", "r²SCAN+rVV10": -0.36, "RPBE": -0.3, "rev-vdW-DF2": -0.36, "HSE06": -0.33}, {"member": "Cl", "r²SCAN+rVV10": -0.55, "RPBE": -0.46, "rev-vdW-DF2": -0.56, "HSE06": -0.55}, {"member": "Br", "r²SCAN+rVV10": -0.48, "RPBE": -0.41, "rev-vdW-DF2": -0.52, "HSE06": -0.5}], "agreement": {"margin": 0.03, "all methods": {"on_each_member's_sign": {"agree": 3, "disagree": 0}, "on_each_pair's_order": {"agree": 3, "disagree": 0}}, "RPBE against r²SCAN+rVV10": {"on_each_member's_sign": {"agree": 3, "disagree": 0}, "on_each_pair's_order": {"agree": 3, "disagree": 0}, "mean_difference": 0.0733, "mean_absolute_difference_as_percent_of_the_mean_size": 15.8, "mean_absolute_difference_in_changes_between_members_as_percent_of_their_mean_size": 15.8}, "rev-vdW-DF2 against r²SCAN+rVV10": {"on_each_member's_sign": {"agree": 3, "disagree": 0}, "on_each_pair's_order": {"agree": 3, "disagree": 0}, "mean_difference": -0.0167, "mean_absolute_difference_as_percent_of_the_mean_size": 3.6, "mean_absolute_difference_in_changes_between_members_as_percent_of_their_mean_size": 21.1}, "HSE06 against r²SCAN+rVV10": {"on_each_member's_sign": {"agree": 3, "disagree": 0}, "on_each_pair's_order": {"agree": 3, "disagree": 0}, "mean_difference": 0.00333, "mean_absolute_difference_as_percent_of_the_mean_size": 3.6, "mean_absolute_difference_in_changes_between_members_as_percent_of_their_mean_size": 26.3}}}, {"quantity": "the energy to take off NH₃(g), in eV", "methods_and_checks": ["r²SCAN+rVV10. Each value is one local removal from the lowest structure that a search found, with ligands from within 5 Å. What stays behind was only relaxed, so a value is an upper bound, and can jump by several eV between members with the atom that was within reach and how well its hole heals. All the methods share those structures, so their agreement doesn't make such a jump a trend in etching. None has been checked against a measurement. RPBE, rev-vdW-DF2 and HSE06 are single points on the r²SCAN+rVV10 structures and lattice, and of those only rev-vdW-DF2 has dispersion. The cell keeps the untreated lattice, so a modified layer can be strained. Energies have no zero-point, thermal or spin–orbit terms, and none is a barrier."], "members": [{"member": "F", "note": "Bonds cut: 2 Si–N and 2 N–H. It had 1 of its 3 ligands, and took 2 from other atoms.", "r²SCAN+rVV10": 6.95, "RPBE": 5.61, "rev-vdW-DF2": 6.47, "HSE06": 6.77}, {"member": "Cl", "note": "Bonds cut: 2 Si–N and 2 N–H. It had 1 of its 3 ligands, and took 2 from other atoms.", "r²SCAN+rVV10": 6.9, "RPBE": 5.53, "rev-vdW-DF2": 6.41, "HSE06": 6.69}, {"member": "Br", "note": "Bonds cut: 2 Si–N and 2 N–H. It had 1 of its 3 ligands, and took 2 from other atoms.", "r²SCAN+rVV10": 6.97, "RPBE": 5.57, "rev-vdW-DF2": 6.47, "HSE06": 6.74}], "agreement": {"margin": 0.03, "all methods": {"on_each_member's_sign": {"agree": 3, "disagree": 0}, "on_each_pair's_order": {"agree": 2, "disagree": 0, "too_close_to_tell": 1}}, "RPBE against r²SCAN+rVV10": {"on_each_member's_sign": {"agree": 3, "disagree": 0}, "on_each_pair's_order": {"agree": 2, "disagree": 0, "too_close_to_tell": 1}, "mean_difference": -1.37, "mean_absolute_difference_as_percent_of_the_mean_size": 19.7, "mean_absolute_difference_in_changes_between_members_as_percent_of_their_mean_size": 85.7}, "rev-vdW-DF2 against r²SCAN+rVV10": {"on_each_member's_sign": {"agree": 3, "disagree": 0}, "on_each_pair's_order": {"agree": 2, "disagree": 0, "too_close_to_tell": 1}, "mean_difference": -0.49, "mean_absolute_difference_as_percent_of_the_mean_size": 7.1, "mean_absolute_difference_in_changes_between_members_as_percent_of_their_mean_size": 28.6}, "HSE06 against r²SCAN+rVV10": {"on_each_member's_sign": {"agree": 3, "disagree": 0}, "on_each_pair's_order": {"agree": 2, "disagree": 0, "too_close_to_tell": 1}, "mean_difference": -0.207, "mean_absolute_difference_as_percent_of_the_mean_size": 3.0, "mean_absolute_difference_in_changes_between_members_as_percent_of_their_mean_size": 71.4}}}]}